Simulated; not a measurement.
{"series": "Co clusters on Pt(111)", "what_changes": "the number of atoms", "about": "These values are gathered from the members' own records, and the series may have further members that aren't given here. A pair of members is compared in the methods that have both. The methods disagree on it if two put it in opposite orders, each by more than any stated margin, and it's otherwise too close to tell if one is within that margin. Signs are counted likewise. A percentage is null where the mean size is within the margin. Agreement between methods doesn't show that they're right.", "quantities": [{"quantity": "binding of the last atom, against a lone adatom, in eV", "methods_and_checks": ["Slab DFT in our DFT code, on the lowest flat and heaped clusters that a search with learned potentials and DFT found. Each semilocal method relaxed those, and any hybrid's or VASP's values are single points. A positive binding is a gain. One that breaks or much stretches a bond of the slab counts as reacted, and is used only where no other was found, or where most clusters react. A cluster is heaped if an atom sits on top of others, or stands over 1.2 Å above one and clearly further from the slab, so an upright one counts. Any other is called flat, and can be tilted, puckered or even three-dimensional. Either may be a saddle. This method missed our own marks against measurements. In r²SCAN+rVV10, dimers' binding on metals had a median error of 47% (0.09 eV; always guessing the measured median gives 34%), too strong in 6 of 14, with the right sign in 10 of 11 changes over 0.1 eV. Lone atoms' binding, nearly all on metals, had a median error of 26% (0.53 eV; always guessing the measured median gives 15%), too strong in 21 of 26, with the right sign in 48 of 62 changes over 0.1 eV. Whether the flat cluster of six is the lower gave the observed wetting in 50 of 59 pairs, and wrongly said 'wets' in 9 and 'does not wet' in 0, while guessing that metals alone are wetted gets 50. No nitride, silica or passivated face was among these. The search can miss a form's lowest cluster, and the slab, its mesh or a sheet's cell can be too small. A search of twice the effort from another seed, on 25 random pairs whose surface mostly stays intact, ended over 0.1 eV lower for 8 of 129 structures and as much higher for 1 (by at most 1.2 eV, or 11% of that one's binding against free atoms). It found 6 forms that the first hadn't, and missed 3. With a denser mesh (and a metal one layer thicker) or a wider sheet, the binding per atom of 12 clusters of four against free atoms moved by at most 0.09 eV (2%). Heaped less flat moved by at most 0.11 eV (10% of its mean size), but for one case whose new search missed the lowest heap, by 2.0 eV."], "members": [{"member": "2 atoms", "note": "Its own record lists doubts.", "r²SCAN+rVV10": 0.01, "RPBE": 0.11}, {"member": "3 atoms", "note": "Its own record lists doubts.", "r²SCAN+rVV10": 0.56, "RPBE": 0.62}, {"member": "4 atoms", "note": "Its own record lists doubts.", "r²SCAN+rVV10": 0.22, "RPBE": 0.38}, {"member": "5 atoms", "note": "Its own record lists doubts.", "r²SCAN+rVV10": 0.45, "RPBE": 0.56}, {"member": "6 atoms", "note": "Its own record lists doubts.", "r²SCAN+rVV10": 0.4, "RPBE": 0.52}], "agreement": {"margin": 0.05, "RPBE against r²SCAN+rVV10": {"on_each_member's_sign": {"agree": 4, "disagree": 0, "too_close_to_tell": 1}, "on_each_pair's_order": {"agree": 9, "disagree": 0, "too_close_to_tell": 1}, "mean_difference": 0.11, "mean_absolute_difference_as_percent_of_the_mean_size": 33.5, "mean_absolute_difference_in_changes_between_members_as_percent_of_their_mean_size": 16.5}}}, {"quantity": "energy per atom over the bulk metal, in eV", "methods_and_checks": ["Slab DFT in our DFT code, on the lowest flat and heaped clusters that a search with learned potentials and DFT found. Each semilocal method relaxed those, and any hybrid's or VASP's values are single points. A positive binding is a gain. One that breaks or much stretches a bond of the slab counts as reacted, and is used only where no other was found, or where most clusters react. A cluster is heaped if an atom sits on top of others, or stands over 1.2 Å above one and clearly further from the slab, so an upright one counts. Any other is called flat, and can be tilted, puckered or even three-dimensional. Either may be a saddle. This method missed our own marks against measurements. In r²SCAN+rVV10, dimers' binding on metals had a median error of 47% (0.09 eV; always guessing the measured median gives 34%), too strong in 6 of 14, with the right sign in 10 of 11 changes over 0.1 eV. Lone atoms' binding, nearly all on metals, had a median error of 26% (0.53 eV; always guessing the measured median gives 15%), too strong in 21 of 26, with the right sign in 48 of 62 changes over 0.1 eV. Whether the flat cluster of six is the lower gave the observed wetting in 50 of 59 pairs, and wrongly said 'wets' in 9 and 'does not wet' in 0, while guessing that metals alone are wetted gets 50. No nitride, silica or passivated face was among these. The search can miss a form's lowest cluster, and the slab, its mesh or a sheet's cell can be too small. A search of twice the effort from another seed, on 25 random pairs whose surface mostly stays intact, ended over 0.1 eV lower for 8 of 129 structures and as much higher for 1 (by at most 1.2 eV, or 11% of that one's binding against free atoms). It found 6 forms that the first hadn't, and missed 3. With a denser mesh (and a metal one layer thicker) or a wider sheet, the binding per atom of 12 clusters of four against free atoms moved by at most 0.09 eV (2%). Heaped less flat moved by at most 0.11 eV (10% of its mean size), but for one case whose new search missed the lowest heap, by 2.0 eV."], "members": [{"member": "2 atoms", "note": "Its own record lists doubts.", "r²SCAN+rVV10": 0.74, "RPBE": 0.88}, {"member": "3 atoms", "note": "Its own record lists doubts.", "r²SCAN+rVV10": 0.55, "RPBE": 0.69}, {"member": "4 atoms", "note": "Its own record lists doubts.", "r²SCAN+rVV10": 0.54, "RPBE": 0.66}, {"member": "5 atoms", "note": "Its own record lists doubts.", "r²SCAN+rVV10": 0.49, "RPBE": 0.6}, {"member": "6 atoms", "note": "Its own record lists doubts.", "r²SCAN+rVV10": 0.47, "RPBE": 0.57}], "agreement": {"margin": 0.04, "RPBE against r²SCAN+rVV10": {"on_each_member's_sign": {"agree": 5, "disagree": 0}, "on_each_pair's_order": {"agree": 8, "disagree": 0, "too_close_to_tell": 2}, "mean_difference": 0.122, "mean_absolute_difference_as_percent_of_the_mean_size": 21.9, "mean_absolute_difference_in_changes_between_members_as_percent_of_their_mean_size": 18.3}}}, {"quantity": "heaped less flat, for the whole cluster (positive if flat is lower), in eV", "methods_and_checks": ["Slab DFT in our DFT code, on the lowest flat and heaped clusters that a search with learned potentials and DFT found. Each semilocal method relaxed those, and any hybrid's or VASP's values are single points. A positive binding is a gain. One that breaks or much stretches a bond of the slab counts as reacted, and is used only where no other was found, or where most clusters react. A cluster is heaped if an atom sits on top of others, or stands over 1.2 Å above one and clearly further from the slab, so an upright one counts. Any other is called flat, and can be tilted, puckered or even three-dimensional. Either may be a saddle. This method missed our own marks against measurements. In r²SCAN+rVV10, dimers' binding on metals had a median error of 47% (0.09 eV; always guessing the measured median gives 34%), too strong in 6 of 14, with the right sign in 10 of 11 changes over 0.1 eV. Lone atoms' binding, nearly all on metals, had a median error of 26% (0.53 eV; always guessing the measured median gives 15%), too strong in 21 of 26, with the right sign in 48 of 62 changes over 0.1 eV. Whether the flat cluster of six is the lower gave the observed wetting in 50 of 59 pairs, and wrongly said 'wets' in 9 and 'does not wet' in 0, while guessing that metals alone are wetted gets 50. No nitride, silica or passivated face was among these. The search can miss a form's lowest cluster, and the slab, its mesh or a sheet's cell can be too small. A search of twice the effort from another seed, on 25 random pairs whose surface mostly stays intact, ended over 0.1 eV lower for 8 of 129 structures and as much higher for 1 (by at most 1.2 eV, or 11% of that one's binding against free atoms). It found 6 forms that the first hadn't, and missed 3. With a denser mesh (and a metal one layer thicker) or a wider sheet, the binding per atom of 12 clusters of four against free atoms moved by at most 0.09 eV (2%). Heaped less flat moved by at most 0.11 eV (10% of its mean size), but for one case whose new search missed the lowest heap, by 2.0 eV."], "members": [{"member": "4 atoms", "note": "Its own record lists doubts.", "r²SCAN+rVV10": 0.96, "RPBE": 0.6}, {"member": "5 atoms", "note": "Its own record lists doubts.", "r²SCAN+rVV10": 0.89, "RPBE": 0.54}, {"member": "6 atoms", "note": "Its own record lists doubts.", "r²SCAN+rVV10": 0.76, "RPBE": 0.51}], "agreement": {"margin": 0.05, "RPBE against r²SCAN+rVV10": {"on_each_member's_sign": {"agree": 3, "disagree": 0}, "on_each_pair's_order": {"agree": 2, "disagree": 0, "too_close_to_tell": 1}, "mean_difference": -0.32, "mean_absolute_difference_as_percent_of_the_mean_size": 36.8, "mean_absolute_difference_in_changes_between_members_as_percent_of_their_mean_size": 55.0}}}]}